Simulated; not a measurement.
{"material": "One layer of GaS on one polar layer of α-In₂Se₃, in both of its polarities", "series": ["One layer of a semiconductor on one of α-In₂Se₃: the semiconductor, and with it the polar layer's strain changes", "One layer of GaS on one polar layer: the polar layer, and with it that layer's strain changes"], "method": "Plane-wave PAW DFT in VASP, with static nuclei and a dipole correction, for a free-standing stack. It's relaxed in r²SCAN+rVV10 at 480 eV and 6×6 k-points, and again in each of rev-vdW-DF2 and optB86b-vdW, on that method's own lattice. The cell has 2×2 of the semiconductor, on its own lattice, over √3×√3 of the polar layer, which is strained to fit it. Their lattices are 30° apart. HSE06-D3(BJ) gives single points on the r²SCAN+rVV10 structures, at 350 eV and 3×3 k-points. Levels are generalised Kohn–Sham ones, on the mesh and the lines of symmetry, or for HSE06 on its mesh and at the main method's edges and valleys. Spin–orbit coupling is left out unless it's named, and starts with spin were tried in r²SCAN+rVV10. Each layer's type of structure is assumed, and it may never have been made in that form. In each polarity, every registry in which the layers share a threefold axis was roughly relaxed in rev-vdW-DF2, with the semiconductor as it is and turned by 60°, and all methods take the lowest. No lower symmetry was tried. The FFT grids are set by hand, so that compared runs share them, and VASP warns wherever one is under its accurate size.", "definitions": "The binding energy is against the layers alone on the same lattice, per area of one interface, and a spacing is between the facing planes of atoms. The potential's step is the electrostatic potential in the vacuum above less that below, and so is positive where the dipole points up. An electron's vacuum level is that much higher below than above. The polarisation is the dipole per area, which is ε₀ times the step. The moved electrons are those that cross the middle of a gap as the layers are put together. A layer's edge is its highest filled or lowest empty state that lies mostly on its atoms, and is null if under 70% of that state does, if it may be a nearly free state, if the filled and empty bands cross, or if none was among the calculated bands.", "known_errors": ["These junctions weren't checked against measurements. The polar layer's strain moves its band edges, and a real junction would have a moiré in its place.", "These methods' gaps, HSE06's included, are usually under a free layer's quasiparticle gap, so they can close the gap, and move charge across it, where a real junction wouldn't."], "layers_from_the_bottom": [{"layer": "α-In₂Se₃", "structure": "of α-In₂Se₃'s type", "r²SCAN+rVV10": {"own_lattice_constant_A": 4.028, "strain_percent": 2.53, "size_of_its_own_step_V": 1.314}}, {"layer": "GaS", "structure": "of GaSe's type", "r²SCAN+rVV10": {"own_lattice_constant_A": 3.576, "strain_percent": 0.0, "size_of_its_own_step_V": 0.0}}], "polarities": {"its dipole towards the semiconductor, which lies on its fourfold side": {"rev-vdW-DF2's_rough_energy_in_each_registry_meV_per_A2": [0.0, 0.02, 0.03], "binding_energy_meV_per_A2": {"r²SCAN+rVV10": 11.64}, "spacing_A": {"r²SCAN+rVV10": 3.47, "rev-vdW-DF2": 3.39, "optB86b-vdW": 3.38}, "potential's_step_V": {"r²SCAN+rVV10": 1.347, "rev-vdW-DF2": 1.16, "optB86b-vdW": 1.175, "HSE06-D3(BJ)": 1.382}, "electrons_moved_up_to_the_semiconductor_1e12_per_cm2": {"r²SCAN+rVV10": [-0.83]}, "gap_eV": {"r²SCAN+rVV10": 1.103, "rev-vdW-DF2": 0.681, "rev-vdW-DF2 with spin–orbit coupling": 0.669, "optB86b-vdW": 0.72, "HSE06": 1.471}, "valence_and_conduction_edges_against_the_vacuum_above_eV": {"r²SCAN+rVV10": [-5.482, -4.379], "rev-vdW-DF2": [-5.435, -4.754], "rev-vdW-DF2 with spin–orbit coupling": [-5.417, -4.748], "optB86b-vdW": [-5.387, -4.666], "HSE06": [-5.698, -4.227]}, "their_places_in_the_common_cell's_folded_zone": {"r²SCAN+rVV10": ["0.53 of the way from Γ to K, with 100% and 0% on the layers from the bottom", "Γ, with 93% and 7% on the layers from the bottom"], "rev-vdW-DF2 with spin–orbit coupling": ["0.53 of the way from Γ to K, with 100% and 0% on the layers from the bottom", "Γ, with 87% and 13% on the layers from the bottom"], "HSE06": ["0.53 of the way from Γ to K, with 100% and 0% on the layers from the bottom", "Γ, with 94% and 6% on the layers from the bottom"]}, "alignment": {"r²SCAN+rVV10": "straddling, with the valence edge on the polar layer and the conduction edge on the polar layer", "rev-vdW-DF2": "straddling, with the valence edge on the polar layer and the conduction edge on the polar layer", "rev-vdW-DF2 with spin–orbit coupling": "straddling, with the valence edge on the polar layer and the conduction edge on the polar layer", "optB86b-vdW": "straddling, with the valence edge on the polar layer and the conduction edge on the polar layer", "HSE06": "straddling, with the valence edge on the polar layer and the conduction edge on the polar layer"}, "semiconductor's_valence_and_conduction_edges_over_the_polar_layer's_eV": {"r²SCAN+rVV10": [null, 0.656], "rev-vdW-DF2": [null, 0.796], "rev-vdW-DF2 with spin–orbit coupling": [null, 0.791], "optB86b-vdW": [null, 0.759], "HSE06": [null, 0.669]}, "semiconductor's_edges_against_the_vacuum_below_the_polar_layer_eV": {"r²SCAN+rVV10": [null, -5.07], "rev-vdW-DF2": [null, -5.117], "rev-vdW-DF2 with spin–orbit coupling": [null, -5.11], "optB86b-vdW": [null, -5.082], "HSE06": [null, -4.939]}}, "its dipole away from the semiconductor, which lies on its sixfold side": {"rev-vdW-DF2's_rough_energy_in_each_registry_meV_per_A2": [0.0, 0.02, 0.03], "binding_energy_meV_per_A2": {"r²SCAN+rVV10": 12.12}, "spacing_A": {"r²SCAN+rVV10": 3.44, "rev-vdW-DF2": 3.34, "optB86b-vdW": 3.34}, "potential's_step_V": {"r²SCAN+rVV10": -1.208, "rev-vdW-DF2": -0.965, "optB86b-vdW": -0.983, "HSE06-D3(BJ)": -1.253}, "electrons_moved_up_to_the_semiconductor_1e12_per_cm2": {"r²SCAN+rVV10": [-2.25]}, "gap_eV": {"r²SCAN+rVV10": 0.783, "rev-vdW-DF2": 0.542, "rev-vdW-DF2 with spin–orbit coupling": 0.525, "optB86b-vdW": 0.581, "HSE06": 1.166}, "valence_and_conduction_edges_against_the_vacuum_above_eV": {"r²SCAN+rVV10": [-6.379, -5.595], "rev-vdW-DF2": [-6.268, -5.725], "rev-vdW-DF2 with spin–orbit coupling": [-6.241, -5.716], "optB86b-vdW": [-6.245, -5.664], "HSE06": [-6.685, -5.519]}, "their_places_in_the_common_cell's_folded_zone": {"r²SCAN+rVV10": ["0.62 of the way from Γ to M, with 17% and 83% on the layers from the bottom", "Γ, with 95% and 5% on the layers from the bottom"], "rev-vdW-DF2 with spin–orbit coupling": ["0.62 of the way from Γ to M, with 34% and 66% on the layers from the bottom", "Γ, with 91% and 9% on the layers from the bottom"], "HSE06": ["0.62 of the way from Γ to M, with 18% and 82% on the layers from the bottom", "Γ, with 97% and 3% on the layers from the bottom"]}, "alignment": {"r²SCAN+rVV10": "staggered, with the valence edge on the semiconductor and the conduction edge on the polar layer", "rev-vdW-DF2": "staggered, with the valence edge on the semiconductor and the conduction edge on the polar layer", "rev-vdW-DF2 with spin–orbit coupling": "mixed, with the valence edge on both and the conduction edge on the polar layer", "optB86b-vdW": "staggered, with the valence edge on the semiconductor and the conduction edge on the polar layer", "HSE06": "staggered, with the valence edge on the semiconductor and the conduction edge on the polar layer"}, "semiconductor's_valence_and_conduction_edges_over_the_polar_layer's_eV": {"r²SCAN+rVV10": [null, 1.93], "rev-vdW-DF2": [null, null], "rev-vdW-DF2 with spin–orbit coupling": [null, 1.805], "optB86b-vdW": [null, null], "HSE06": [0.319, 1.959]}, "semiconductor's_edges_against_the_vacuum_below_the_polar_layer_eV": {"r²SCAN+rVV10": [-5.171, -2.457], "rev-vdW-DF2": [-5.303, null], "rev-vdW-DF2 with spin–orbit coupling": [null, -2.95], "optB86b-vdW": [-5.261, null], "HSE06": [-5.431, -2.307]}}}, "changes_as_the_dipole_turns_towards_the_semiconductor": {"energy_meV_per_A2": {"r²SCAN+rVV10": 0.48, "rev-vdW-DF2": 0.65, "optB86b-vdW": 0.57, "HSE06-D3(BJ)": 0.63}, "methods_agree_on_the_lower_polarity": "yes", "potential's_step_V": {"r²SCAN+rVV10": 2.555, "rev-vdW-DF2": 2.125, "optB86b-vdW": 2.158, "HSE06-D3(BJ)": 2.635}, "mean_electrostatic_potential_at_the_semiconductor's_atoms_over_the_polar_layer's_V": {"r²SCAN+rVV10": 1.252, "rev-vdW-DF2": 1.021, "rev-vdW-DF2 with spin–orbit coupling": 1.017, "optB86b-vdW": 1.041, "HSE06": 1.3}, "semiconductor's_conduction_edge_over_the_polar_layer's_eV": {"r²SCAN+rVV10": -1.275, "rev-vdW-DF2 with spin–orbit coupling": -1.014, "HSE06": -1.289, "methods_agree_on_the_sign": "yes"}}, "r²SCAN+rVV10_structure_with_the_dipole_towards_the_semiconductor": {"cell_A": [[6.1944, -3.5764, 0.0], [6.1944, 3.5764, 0.0], [0.0, 0.0, 29.0]], "fractional_positions": {"Se": "0.6669 0.9998 0.2464; 0.0000 0.0000 0.3475; 0.6648 0.0018 0.4749; 0.9998 0.3333 0.2464; 0.3333 0.3333 0.3469; 0.0018 0.3334 0.4749; 0.3333 0.6669 0.2464; 0.6667 0.6667 0.3475; 0.3334 0.6648 0.4749", "In": "0.3333 0.9999 0.2902; 0.0000 0.0000 0.4342; 0.6667 0.3333 0.2902; 0.3333 0.3333 0.4335; 0.9999 0.6667 0.2902; 0.6667 0.6667 0.4342", "S": "0.8355 0.8311 0.5954; 0.8339 0.8324 0.7534; 0.8311 0.3333 0.5954; 0.8324 0.3336 0.7534; 0.3333 0.8355 0.5954; 0.3336 0.8339 0.7534; 0.3333 0.3333 0.5946; 0.3333 0.3333 0.7537", "Ga": "0.0000 0.0000 0.6325; 0.0000 0.0000 0.7165; 0.0010 0.4979 0.6323; 0.0006 0.4989 0.7163; 0.5011 0.0010 0.6323; 0.5005 0.0006 0.7163; 0.4979 0.5011 0.6323; 0.4989 0.5005 0.7163"}}, "run_times": ["r²SCAN+rVV10 relaxation in VASP, 5 runs (4 to 5 atoms): 115 to 464 s each on 8 vCPUs (AMD EPYC, Intel Xeon).", "rev-vdW-DF2 relaxation in VASP, 3 runs (4 to 5 atoms): 126 to 238 s each on 8 vCPUs (AMD EPYC, Intel Xeon).", "rev-vdW-DF2 relaxation in VASP, 8 runs (31 atoms): 381 to 1,022 s each on 32 vCPUs (AMD EPYC).", "r²SCAN+rVV10 relaxation in VASP, 2 runs (31 atoms): 1,400 to 1,438 s each on 32 vCPUs (AMD EPYC).", "r²SCAN+rVV10 single point and bands in VASP, 2 runs (31 atoms): 2,295 to 5,283 s each on 32 vCPUs (AMD EPYC).", "r²SCAN+rVV10 single points in VASP (16 atoms): 848 s on 16 vCPUs (AMD EPYC).", "rev-vdW-DF2 single point and bands in VASP, 2 runs (31 atoms): 1,002 to 1,251 s each on 32 vCPUs (AMD EPYC, Intel Xeon).", "rev-vdW-DF2 single point and bands with spin–orbit coupling in VASP, 2 runs (31 atoms): 5,414 to 8,389 s each on 32 vCPUs (AMD EPYC).", "rev-vdW-DF2 single points in VASP (16 atoms): 360 s on 16 vCPUs (Intel Xeon).", "optB86b-vdW relaxation in VASP, 3 runs (4 to 5 atoms): 86 to 241 s each on 8 vCPUs (AMD EPYC).", "optB86b-vdW relaxation in VASP, 2 runs (31 atoms): 820 to 1,274 s each on 32 vCPUs (Intel Xeon).", "optB86b-vdW single point and bands in VASP, 2 runs (31 atoms): 1,089 to 1,448 s each on 32 vCPUs (AMD EPYC).", "optB86b-vdW single points in VASP (16 atoms): 305 s on 16 vCPUs (AMD EPYC).", "r²SCAN+rVV10 single points with spin in VASP, 2 runs (31 atoms): 2,874 to 3,545 s each on 32 vCPUs (AMD EPYC).", "r²SCAN+rVV10 single points of the layers, together and alone, in VASP, 2 runs (31 atoms): 1,215 to 1,385 s each on 32 vCPUs (AMD EPYC).", "HSE06-D3(BJ) single point in VASP, 2 runs (31 atoms): 1,986 to 4,238 s each on 32 vCPUs (AMD EPYC)."]}